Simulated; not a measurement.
{"series": "Adsorption of AlMe2Cl on bare oxides", "what_changes": "the oxide", "about": "These values are gathered from the members' own records, and the series may have further members that aren't given here. A pair of members is compared in the methods that have both. The methods disagree on it if two put it in opposite orders, each by more than any stated margin, and it's otherwise too close to tell if one is within that margin. Signs are counted likewise. A percentage is null where the mean size is within the margin. Agreement between methods doesn't show that they're right.", "quantities": [{"quantity": "adsorption energy, in eV", "methods_and_checks": ["Plane-wave PAW DFT, with one adsorbate in a periodic slab's cell. A learned potential proposed the poses, r²SCAN+rVV10 relaxed the best, and the other functionals took its lowest structure, which they relaxed again on metals and left as it was elsewhere, so another form may be lower in them. Each value is for the lowest structure found in which the adsorbate stays whole, counted from the clean slab and the free adsorbate, and is negative for binding. A member that reacted in every start, or in effect in its lowest structure, is missing. Reactions weren't searched for and no barrier was calculated, so a member with no remark on a lower product may be only metastable too. Members can also differ in their cell, as each one's coverage shows, and unlike surfaces in their slab's thickness and in how fully they're ended."], "members": [{"member": "bare MgO(100)", "note": "0.7 per nm²; Al bonded to the surface's O at 1.83 Å; counted from the monomer, though its vapour can be largely dimers; its class is unchecked against measurements", "r²SCAN+rVV10": -2.3, "rev-vdW-DF2": -1.94, "RPBE-D3": -2.2, "HSE06-D3": -2.61, "ωB97M-V": -2.3}, {"member": "bare α-Al₂O₃(0001)", "note": "0.7 per nm²; Al bonded to the surface's O at 1.86 Å; counted from the monomer, though its vapour can be largely dimers; its class is unchecked against measurements", "r²SCAN+rVV10": -4.46, "rev-vdW-DF2": -4.02, "RPBE-D3": -3.88, "HSE06-D3": -4.56, "ωB97M-V": -4.36}, {"member": "bare α-quartz SiO₂(0001), closed by siloxane bridges", "note": "0.7 per nm²; Al bonded to the surface's O at 2.25 Å; counted from the monomer, though its vapour can be largely dimers; its class is unchecked against measurements", "r²SCAN+rVV10": -0.6, "rev-vdW-DF2": -0.48, "RPBE-D3": -0.46, "HSE06-D3": -0.67, "ωB97M-V": -0.65}, {"member": "bare anatase TiO₂(101)", "note": "0.9 per nm²; Cl bonded to the surface's Ti at 2.57 Å; counted from the monomer, though its vapour can be largely dimers; its class is unchecked against measurements", "r²SCAN+rVV10": -2.13, "rev-vdW-DF2": -1.81, "RPBE-D3": -1.8, "HSE06-D3": -2.24, "ωB97M-V": -2.12}, {"member": "bare NiO(100)", "note": "0.7 per nm²; Al bonded to the surface's O at 1.82 Å; counted from the monomer, though its vapour can be largely dimers; its class is unchecked against measurements", "r²SCAN+rVV10": -2.59, "rev-vdW-DF2": -2.21, "RPBE-D3": -2.2, "HSE06-D3": -2.59}, {"member": "bare Cu₂O(111)", "note": "0.8 per nm²; Cl bonded to the surface's Cu at 2.20 Å; counted from a metastable form of the clean slab; counted from the monomer, though its vapour can be largely dimers; the search also met a lower product of a reaction, at -3.92 eV in r²SCAN+rVV10; its class is unchecked against measurements", "r²SCAN+rVV10": -2.81, "rev-vdW-DF2": -2.51, "RPBE-D3": -2.5, "HSE06-D3": -3.25, "ωB97M-V": -3.3}, {"member": "bare wurtzite ZnO(10-10)", "note": "0.7 per nm²; Al bonded to the surface's O at 1.81 Å; counted from the monomer, though its vapour can be largely dimers; the search also met a lower product of a reaction, at -3.26 eV in r²SCAN+rVV10; its class is unchecked against measurements", "r²SCAN+rVV10": -2.87, "rev-vdW-DF2": -2.48, "RPBE-D3": -2.67, "HSE06-D3": -2.99, "ωB97M-V": -2.92}, {"member": "bare β-Ga₂O₃(010)", "note": "0.7 per nm²; Al bonded to the surface's O at 1.79 Å; counted from a metastable form of the clean slab; counted from the monomer, though its vapour can be largely dimers; the search also met a lower product of a reaction, at -5.13 eV in r²SCAN+rVV10; its class is unchecked against measurements", "r²SCAN+rVV10": -3.15, "rev-vdW-DF2": -2.62, "RPBE-D3": -2.28, "HSE06-D3": -3.18, "ωB97M-V": -3.12}, {"member": "bare bixbyite Y₂O₃(111)", "note": "0.5 per nm²; Al bonded to the surface's O at 1.77 Å, with 1 Al–Cl bond much stretched; counted from the monomer, though its vapour can be largely dimers; its class is unchecked against measurements; its own record has a doubt", "r²SCAN+rVV10": -3.6, "rev-vdW-DF2": -3.24, "RPBE-D3": -3.1, "HSE06-D3": -3.78, "ωB97M-V": -3.75}, {"member": "bare monoclinic ZrO₂(-111)", "note": "0.8 per nm²; Al bonded to the surface's O at 1.76 Å; counted from the monomer, though its vapour can be largely dimers; its class is unchecked against measurements", "r²SCAN+rVV10": -2.84, "rev-vdW-DF2": -2.45, "RPBE-D3": -2.28, "HSE06-D3": -3.02, "ωB97M-V": -2.92}, {"member": "bare α-MoO₃(010)", "note": "0.8 per nm²; Al bonded to the surface's O at 1.91 Å; counted from the monomer, though its vapour can be largely dimers; the search also met a lower product of a reaction, at -2.91 eV in r²SCAN+rVV10; that product may have a partly filled band, so its energy may depend more than usual on the coverage; its class is unchecked against measurements; its own record has a doubt", "r²SCAN+rVV10": -0.91, "rev-vdW-DF2": -0.78, "RPBE-D3": -0.7, "HSE06-D3": -0.82}, {"member": "bare bixbyite In₂O₃(111)", "note": "0.6 per nm²; Al bonded to the surface's O at 1.80 Å; counted from the monomer, though its vapour can be largely dimers; its class is unchecked against measurements; its own record has a doubt", "r²SCAN+rVV10": -3.1, "rev-vdW-DF2": -2.68, "RPBE-D3": -2.5, "HSE06-D3": -3.19, "ωB97M-V": -3.18}, {"member": "bare rutile SnO₂(110)", "note": "0.8 per nm²; Al bonded to the surface's O at 1.82 Å; counted from the monomer, though its vapour can be largely dimers; the search also met a lower product of a reaction, at -4.18 eV in r²SCAN+rVV10; that product may have a partly filled band, so its energy may depend more than usual on the coverage; its class is unchecked against measurements; its own record has a doubt", "r²SCAN+rVV10": -2.97, "rev-vdW-DF2": -2.57, "RPBE-D3": -2.38, "HSE06-D3": -3.06, "ωB97M-V": -3.05}, {"member": "bare hexagonal La₂O₃(0001)", "note": "0.8 per nm²; Al bonded to the surface's O at 1.79 Å; counted from the monomer, though its vapour can be largely dimers; its class is unchecked against measurements", "r²SCAN+rVV10": -2.87, "rev-vdW-DF2": -2.46, "RPBE-D3": -2.26, "HSE06-D3": -3.17, "ωB97M-V": -2.9}, {"member": "bare monoclinic HfO₂(-111)", "note": "0.8 per nm²; Al bonded to the surface's O at 1.76 Å; counted from the monomer, though its vapour can be largely dimers; its class is unchecked against measurements", "r²SCAN+rVV10": -2.94, "rev-vdW-DF2": -2.51, "RPBE-D3": -2.32, "HSE06-D3": -3.08, "ωB97M-V": -3.0}, {"member": "bare monoclinic WO₃(001)", "note": "0.9 per nm²; Al bonded to the surface's O at 1.86 Å; counted from the monomer, though its vapour can be largely dimers; the search also met a lower product of a reaction, at -2.68 eV in r²SCAN+rVV10; that product may have a partly filled band, so its energy may depend more than usual on the coverage; its class is unchecked against measurements; its own record has a doubt", "r²SCAN+rVV10": -1.79, "rev-vdW-DF2": -1.54, "RPBE-D3": -1.13, "HSE06-D3": -1.58, "ωB97M-V": -1.66}], "agreement": {"margin": 0.05, "all methods": {"on_each_member's_sign": {"agree": 16, "disagree": 0}, "on_each_pair's_order": {"agree": 94, "disagree": 14, "too_close_to_tell": 12}}, "rev-vdW-DF2 against r²SCAN+rVV10": {"on_each_member's_sign": {"agree": 16, "disagree": 0}, "on_each_pair's_order": {"agree": 108, "disagree": 0, "too_close_to_tell": 12}, "mean_difference": 0.352, "mean_absolute_difference_as_percent_of_the_mean_size": 13.4, "mean_absolute_difference_in_changes_between_members_as_percent_of_their_mean_size": 11.5}, "RPBE-D3 against r²SCAN+rVV10": {"on_each_member's_sign": {"agree": 16, "disagree": 0}, "on_each_pair's_order": {"agree": 99, "disagree": 9, "too_close_to_tell": 12}, "mean_difference": 0.454, "mean_absolute_difference_as_percent_of_the_mean_size": 17.3, "mean_absolute_difference_in_changes_between_members_as_percent_of_their_mean_size": 24.7}, "HSE06-D3 against r²SCAN+rVV10": {"on_each_member's_sign": {"agree": 16, "disagree": 0}, "on_each_pair's_order": {"agree": 102, "disagree": 8, "too_close_to_tell": 10}, "mean_difference": -0.116, "mean_absolute_difference_as_percent_of_the_mean_size": 5.9, "mean_absolute_difference_in_changes_between_members_as_percent_of_their_mean_size": 16.8}, "ωB97M-V against r²SCAN+rVV10": {"on_each_member's_sign": {"agree": 14, "disagree": 0}, "on_each_pair's_order": {"agree": 79, "disagree": 6, "too_close_to_tell": 6}, "mean_difference": -0.0571, "mean_absolute_difference_as_percent_of_the_mean_size": 3.5, "mean_absolute_difference_in_changes_between_members_as_percent_of_their_mean_size": 15.0}}}]}